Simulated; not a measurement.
{"film": "amorphous In–Ga–Zn oxide (In:Ga:Zn = 5:1:6)", "defect": "two H in an oxygen vacancy", "series": "Pairs of H in oxygen vacancies in amorphous In–Ga–Zn oxide (In:Ga:Zn = 5:1:6), from site to site", "method": "Plane-wave PAW DFT in our DFT code, at the one k-point (¼, ¼, ¼) and at the film's own fixed lattice. r²SCAN found the structures, with the middle of a smooth cutoff at 330 eV in the searches and then at 540 eV. HSE06, DD-PBE0 and HISS are single points at those structures, at 510 eV. DD-PBE0 has 1/ε∞ = 0.256 of exact exchange, by the film's calculated ε∞, and HISS is a double range-separated hybrid. An even number of electrons was relaxed without spin, and then tested for a lower magnetic state in r²SCAN, but in the hybrids only at saddles with a narrow gap. \"HSE06, relaxed\" is no single point, but has each structure converged again in HSE06. At each charge DFT relaxed starting structures about the site, and for a full shell that stayed there a learned potential proposed more. The lowest form at the site was taken, which needn't be the lowest in the cell. Where hops were searched, it then settled, step by step, into any lower minimum that it reaches with its electrons kept, either over less than 0.2 eV or, if that minimum is no hop away, by a way no higher than its lowest hop. Values are for the settled form unless they say otherwise. At charge 0 only forms with both H on metals were searched, and others may lie lower. At +2, which was searched less widely, the pair is H₂, or one H on metal with a hydroxyl near it. A hop moves an O or H by over 1.5 Å to another site, or changes what an H is bonded to. It keeps any trapped electrons at every minimum and saddle on its way, and in r²SCAN has a barrier back of at least 0.15 eV. Its barrier is r²SCAN's highest saddle over the start, with no zero-point energy or correction for images. Where it has several, those within 0.1 eV of that one were tested too, and some lower ones, as where its prefactor is large. Its rate adds the waiting time over any of them that lengthens the wait by a quarter or more in some method. An untested one may still be the slowest. A rate is along that one way, and counts no time in any minimum but the start. A hop's end may fall further. A single hop may be undone, so these aren't the activation energies of diffusion. Climbing-image nudged elastic bands (NEBs) ran towards the likeliest neighbouring minima. A saddle was sought at each hump, and any that converged was relaxed down both sides, until saddles, or NEBs with no hump, joined the two ends, or a few rounds had run. The lowest hops found are given, with each sort of end in turn. Rates are from harmonic transition-state theory with quantum modes and no thermal expansion, times Skodje and Truhlar's tunnelling factor for a parabolic barrier. A prefactor is one saddle's rate divided by exp(−barrier/kT), so it includes the zero-point energy, which the barrier leaves out. Every method's rate has r²SCAN's prefactor, in which any other mode within 15 cm⁻¹ of zero counts as 15. The modes are the whole cell's, at the lower cutoff. Structures and charges are r²SCAN's. In, Ga and Zn count as bonded to O within 2.65, 2.35 and 2.5 Å, and to H within 2.45, 2.2 and 2.25. A bond to O is broken or made if it passes that by 0.15 Å on both sides. Coordinates are in Å from the O, the vacant site, the H or the middle of two H.", "film's_making": "The film is modelled by 7 cubic, periodic and stoichiometric cells of 162 atoms, with no surface and no hydrogen of their own. A learned potential cooled each from a melt, at 10 K/ps from 1,900 to 700 K, at no pressure. 1 more of this film's cells was dropped for beginning to crystallise. r²SCAN relaxed the cells to zero pressure, though a cube keeps a shear stress of about 1 GPa, and aged them: it put a vacancy (neutral, and +2) or a proton at each O, or a hydride beside each metal atom, relaxed, undid that and relaxed again, and kept any form that was over 0.04 eV lower with no O–O or metal–metal bond. A wider search can still find lower ones. A sputtered or ALD film isn't made so, and its structure may differ.", "known_errors": "At 34 sites r²SCAN's search was repeated with twice the effort and another seed. Of their 50 lowest barriers, 37 stayed within 0.05 eV. The rest moved by a median of 24%, and three several-fold, mostly as the defect began in another form. At the full cutoff and with opposite finite differences, 12 hops' r²SCAN prefactors moved by 0.08 of a decade (root mean square; 20%), but the harmonic approximation itself wasn't tested. Converged again in cells eight times as large, in r²SCAN at the lower cutoff, 61 barriers moved by 0.10 eV (root mean square; 12% of their mean), and most where the defect rearranges the film widely. Nine more had saddles whose filled level lay over r²SCAN's conduction edge or within 0.3 eV of it, and at least four of those ionised. Even with their electrons kept at the defect, the nine fell by 25% on average (17% in HSE06 at those structures), and two by over 75%. At the same structures, 31 r²SCAN barriers differed in VASP by 0.05 eV (root mean square; 6%). Against the RPA at the same structures, 36 barriers of defects with H were on average 12% lower in r²SCAN, and 7 to 8% in HSE06 and DD-PBE0, while HISS's scattered by 12%. For 24 of bare vacancies, the root mean square difference was 5% in HSE06 and DD-PBE0, 10% in r²SCAN and 14% in HISS.", "lab_check": "We found no measured barrier or rate that is known to be this defect's, so these values are unchecked. Models of films' anneals and transistors' drift that were built on like calculations have missed their tests against measurements.", "cell": {"atoms": "In30 Ga6 Zn36 O90", "side_Å": 12.78, "film's_density_g/cm³": 6.14}, "site": "cell 3, site 73 (InGaZn), an O that was chosen at random, apart from its cell's others, but its defect then led to a lower form of the cell, in which it needn't be a typical one", "charges": [{"charge": "0", "start": {"vacant_O_site_in_the_perfect_film": {"its_metals_(and_how_many_O_each_has)": "Ga at 1.83 Å (4 O), Zn at 1.90 Å (4 O), In at 2.20 Å (5 O)", "Bader_charge_e": -1.29, "electron's_potential_energy_over_the_mean_at_O_eV": 0.24}, "hydrogen_is": "two H on metals", "hydrogen": [{"nearest_O_Å": 2.682, "its_metals": "Ga at 1.61 Å (3 O), Zn at 1.72 Å (3 O)", "other_H_Å": 2.422, "Bader_charge_e": -0.45}, {"nearest_O_Å": 2.52, "its_metals": "In at 1.85 Å (4 O), In at 2.13 Å (5 O)", "other_H_Å": 2.422, "Bader_charge_e": -0.43}]}, "search": "31 relaxations at neighbouring places, 14 NEBs and 23 saddles", "ionising": "It can give electrons to the conduction band, as it becomes one H on metal and a hydroxyl. In r²SCAN the lowest such way found has its top 1.19 eV over the start. That is only an upper bound, and has no rate, since the band lies well over its true edge at this k-point.", "hops": [{"hop": "H moves among the metals", "saddles_on_the_way": 1, "H_moves_Å": [1.77, 0.16], "film's_change": {"furthest_move": "Zn by 1.34 Å", "move_over_0.5_Å": "2 Zn, 1 Ga and 1 O", "bonds_broken": "1 In–O and 2 Zn–O", "bonds_made": "1 Ga–O and 2 Zn–O"}, "saddle": {"its_unstable_mode_moves_most": "H", "hydrogen": [{"nearest_O_Å": 2.426, "its_metals": "Zn at 1.57 Å (2 O)", "other_H_Å": 2.699, "Bader_charge_e": -0.43}, {"nearest_O_Å": 2.523, "its_metals": "In at 1.85 Å (4 O), In at 2.13 Å (5 O)", "other_H_Å": 2.699, "Bader_charge_e": -0.43}], "atoms_within_3.5_Å_of_the_moving_H_xyz": "H 0.00 0.00 0.00; Zn 0.11 1.53 0.34; Ga 1.96 -1.12 -0.53; Zn -0.99 -2.04 0.62; O 0.62 -2.32 -0.33; H -2.08 0.93 -1.45; O 2.66 -0.11 0.89; O -1.30 2.25 1.42; O -2.40 -1.73 -0.68; O 1.59 2.65 0.05; O -0.34 -0.99 -2.94; In -1.12 0.98 -3.04; O 2.97 -0.33 -1.82", "imaginary_wavenumber_cm⁻¹": 166}, "end": {"hydrogen_is": "two H on metals", "hydrogen": [{"nearest_O_Å": 2.667, "its_metals": "Zn at 1.67 Å (3 O), Zn at 1.73 Å (3 O)", "other_H_Å": 3.251, "Bader_charge_e": -0.45}, {"nearest_O_Å": 2.589, "its_metals": "In at 1.86 Å (4 O), In at 2.19 Å (5 O)", "other_H_Å": 3.251, "Bader_charge_e": -0.44}]}, "end_over_the_start_eV": {"r²SCAN": 0.42, "HSE06": 0.31, "DD-PBE0": 0.31, "HISS": 0.25, "HSE06, relaxed": 0.32}, "barrier's_range_across_methods": {"eV": 0.11, "percent_of_their_mean": 18}, "zero-point_change_eV": -0.02, "rates": {"100 °C": {"prefactor_THz": 63.0, "log10_of_the_rate_per_second": {"r²SCAN": 4.5, "HSE06": 5.5, "DD-PBE0": 5.5, "HISS": 6.0, "HSE06, relaxed": 5.3}, "range_in_decades": 1.5, "H's_rate_over_D's": 1.5}, "250 °C": {"prefactor_THz": 58.0, "log10_of_the_rate_per_second": {"r²SCAN": 7.1, "HSE06": 7.9, "DD-PBE0": 7.9, "HISS": 8.2, "HSE06, relaxed": 7.7}, "range_in_decades": 1.1, "H's_rate_over_D's": 1.3}, "400 °C": {"prefactor_THz": 56.0, "log10_of_the_rate_per_second": {"r²SCAN": 8.6, "HSE06": 9.2, "DD-PBE0": 9.2, "HISS": 9.4, "HSE06, relaxed": 9.0}, "range_in_decades": 0.8, "H's_rate_over_D's": 1.3}}}, {"hop": "from two H on metals to one H on metal and a hydroxyl", "saddles_on_the_way": 1, "H_moves_Å": [0.06, 1.93], "film's_change": {"furthest_move": "O by 0.77 Å", "move_over_0.5_Å": "1 O", "bonds_broken": "1 In–O and 1 Zn–O", "bonds_made": "1 In–O and 3 Zn–O"}, "saddle": {"its_unstable_mode_moves_most": "H", "hydrogen": [{"nearest_O_Å": 2.717, "its_metals": "Ga at 1.62 Å (3 O), Zn at 1.76 Å (3 O)", "other_H_Å": 2.618, "Bader_charge_e": -0.46}, {"nearest_O_Å": 1.434, "next_O_Å": 2.92, "between_those_O_Å": 3.29, "nearest_O's_metals": "Zn at 2.07 Å (3 O), In at 2.10 Å (5 O), In at 2.16 Å (5 O)", "its_metals": "In at 1.80 Å (3 O)", "other_H_Å": 2.618, "Bader_charge_e": -0.01}], "imaginary_wavenumber_cm⁻¹": 984}, "end": {"hydrogen_is": "one H on metal and a hydroxyl", "hydrogen": [{"nearest_O_Å": 2.699, "other_H_Å": 2.683, "Bader_charge_e": -0.46}, {"nearest_O_Å": 1.005, "next_O_Å": 2.94, "between_those_O_Å": 3.3, "nearest_O's_metals": "In at 2.16 Å (5 O), In at 2.24 Å (5 O), Zn at 2.26 Å (3 O)", "other_H_Å": 2.683, "Bader_charge_e": 0.44}], "trapped_electrons": {"of_the_highest_filled_level": "In with 3 O has 23% (and gains 0.84 e)"}}, "end_over_the_start_eV": {"r²SCAN": 0.63, "HSE06": 0.62, "DD-PBE0": 0.65, "HISS": 0.9, "HSE06, relaxed": 0.65}, "barrier's_range_across_methods": {"eV": 0.26, "percent_of_their_mean": 22}, "zero-point_change_eV": -0.09, "rates": {"100 °C": {"prefactor_THz": 230.0, "log10_of_the_rate_per_second": {"r²SCAN": 0.0, "HSE06": -0.4, "DD-PBE0": -0.7, "HISS": -3.5, "HSE06, relaxed": -0.9}, "range_in_decades": 3.5, "H's_rate_over_D's": 2.4}, "250 °C": {"prefactor_THz": 110.0, "log10_of_the_rate_per_second": {"r²SCAN": 3.8, "HSE06": 3.5, "DD-PBE0": 3.3, "HISS": 1.3, "HSE06, relaxed": 3.1}, "range_in_decades": 2.5, "H's_rate_over_D's": 1.8}, "400 °C": {"prefactor_THz": 80.0, "log10_of_the_rate_per_second": {"r²SCAN": 6.0, "HSE06": 5.7, "DD-PBE0": 5.6, "HISS": 4.0, "HSE06, relaxed": 5.4}, "range_in_decades": 1.9, "H's_rate_over_D's": 1.6}}, "notes": ["At the end, in r²SCAN, the highest filled level lies over the conduction edge or within 0.3 eV of it, so in a larger cell the band may take its electrons."]}, {"hop": "from two H on metals to H₂", "saddles_on_the_way": 1, "H_moves_Å": [2.38, 0.8], "film's_change": {"furthest_move": "Zn by 0.59 Å", "move_over_0.5_Å": "1 Zn and 1 O", "bonds_broken": "1 Zn–O", "bonds_made": "2 Zn–O"}, "saddle": {"its_unstable_mode_moves_most": "H", "hydrogen": [{"nearest_O_Å": 2.631, "its_metals": "Zn at 1.75 Å (2 O)", "other_H_Å": 1.036, "Bader_charge_e": -0.07}, {"nearest_O_Å": 2.563, "its_metals": "In at 2.11 Å (4 O), In at 2.25 Å (5 O)", "other_H_Å": 1.036, "Bader_charge_e": -0.32}], "imaginary_wavenumber_cm⁻¹": 782}, "end": {"hydrogen_is": "H₂", "hydrogen": [{"nearest_O_Å": 2.467, "other_H_Å": 0.754, "Bader_charge_e": -0.01}, {"nearest_O_Å": 2.343, "its_metals": "In at 2.34 Å (5 O)", "other_H_Å": 0.754, "Bader_charge_e": -0.03}], "trapped_electrons": {"of_the_highest_filled_level": "Zn with 2 O has 19% (and gains 0.49 e), Ga with 3 O has 19% (and gains 0.65 e)", "closest_of_those_metals": "Zn–Ga at 2.39 Å, against 3.11 in the perfect film"}}, "end_over_the_start_eV": {"r²SCAN": 0.8, "HSE06": 0.85, "DD-PBE0": 0.87, "HISS": 1.07}, "barrier's_range_across_methods": {"eV": 0.38, "percent_of_their_mean": 26}, "zero-point_change_eV": -0.11, "rates": {"100 °C": {"prefactor_THz": 1100.0, "log10_of_the_rate_per_second": {"r²SCAN": -2.0, "HSE06": -3.9, "DD-PBE0": -4.2, "HISS": -7.1, "HSE06, relaxed": -3.6}, "range_in_decades": 5.1, "H's_rate_over_D's": 2.7}, "250 °C": {"prefactor_THz": 480.0, "log10_of_the_rate_per_second": {"r²SCAN": 2.5, "HSE06": 1.2, "DD-PBE0": 0.9, "HISS": -1.1, "HSE06, relaxed": 1.4}, "range_in_decades": 3.6, "H's_rate_over_D's": 2.0}, "400 °C": {"prefactor_THz": 330.0, "log10_of_the_rate_per_second": {"r²SCAN": 5.1, "HSE06": 4.0, "DD-PBE0": 3.8, "HISS": 2.3, "HSE06, relaxed": 4.2}, "range_in_decades": 2.8, "H's_rate_over_D's": 1.7}}, "notes": ["At the end, in r²SCAN, the highest filled level lies over the conduction edge or within 0.3 eV of it, so in a larger cell the band may take its electrons.", "At the end, relaxing in HSE06 led to another structure, with a move of 0.5 Å, so that has no value."]}]}], "note_on_the_runs": "A run of rough relaxations has up to four, with the time of all and the steps of the longest.", "run_times": ["rough r²SCAN relaxations of a search, in our DFT code, 40 runs (163 atoms): 247 to 782 s each on 8 vCPUs (AMD EPYC).", "rough r²SCAN bands, with their saddles and descents, in our DFT code, 42 runs (163 atoms): 162 to 2,221 s each on 8 vCPUs (AMD EPYC).", "r²SCAN saddle search and single point, in our DFT code, 4 runs (163 atoms): 172 to 229 s each on 8 vCPUs (AMD EPYC).", "single points in HSE06, DD-PBE0, HISS, with the search for lower states, in our DFT code, 6 runs (163 atoms): 36 to 120 s each on one H200.", "HSE06 saddle search and single point, in our DFT code, 3 runs (163 atoms): 30 to 53 s each on one H200.", "r²SCAN relaxation and single point, in our DFT code, 3 runs (163 atoms): 156 to 200 s each on 8 vCPUs (AMD EPYC).", "HSE06 relaxation and single point, in our DFT code, 3 runs (163 atoms): 20 to 26 s each on one H200.", "the whole cell's rough r²SCAN force constants, by finite differences, in our DFT code, 4 runs (163 atoms): 156 to 174 s each on one H200."]}